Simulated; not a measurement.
{"film": "amorphous In–Ga–Zn oxide (In:Ga:Zn = 4:1:1)", "defect": "an oxygen vacancy", "series": "Oxygen vacancies in amorphous In–Ga–Zn oxide (In:Ga:Zn = 4:1:1), from site to site", "method": "Plane-wave PAW DFT in our DFT code, at the one k-point (¼, ¼, ¼) and at the film's own fixed lattice. r²SCAN found the structures, with the middle of a smooth cutoff at 330 eV in the searches and then at 540 eV. HSE06, DD-PBE0 and HISS are single points at those structures, at 510 eV. DD-PBE0 has 1/ε∞ = 0.257 of exact exchange, by the film's calculated ε∞, and HISS is a double range-separated hybrid. An even number of electrons was relaxed without spin, and then tested for a lower magnetic state in r²SCAN, but in the hybrids only at saddles with a narrow gap. \"HSE06, relaxed\" is no single point, but has each structure converged again in HSE06. At each charge DFT relaxed starting structures about the site, and for a full shell that stayed there a learned potential proposed more. The lowest form at the site was taken, which needn't be the lowest in the cell. Where hops were searched, it then settled, step by step, into any lower minimum that it reaches with its electrons kept, either over less than 0.2 eV or, if that minimum is no hop away, by a way no higher than its lowest hop. Values are for the settled form unless they say otherwise. A vacancy lies at that O site of the perfect film which is left over when all O are matched to those by the least movement, so it can move while trapped electrons stay on some of the same metals. An ionised one often settles at another site, and its main level then includes that move. Annealing, which wasn't done, would let an ionised one find lower sites and the glass close up further about it, and so raise its levels. A hop moves an O or H by over 1.5 Å to another site, or changes what an H is bonded to. It keeps any trapped electrons at every minimum and saddle on its way, and in r²SCAN has a barrier back of at least 0.15 eV. Its barrier is r²SCAN's highest saddle over the start, with no zero-point energy or correction for images. Where it has several, those within 0.1 eV of that one were tested too, and some lower ones, as where its prefactor is large. Its rate adds the waiting time over any of them that lengthens the wait by a quarter or more in some method. An untested one may still be the slowest. A rate is along that one way, and counts no time in any minimum but the start. A hop's end may fall further. A single hop may be undone, so these aren't the activation energies of diffusion. Climbing-image nudged elastic bands (NEBs) ran towards the likeliest neighbouring minima. A saddle was sought at each hump, and any that converged was relaxed down both sides, until saddles, or NEBs with no hump, joined the two ends, or a few rounds had run. The lowest hops found are given, with each sort of end in turn. Rates are from harmonic transition-state theory with quantum modes and no thermal expansion, times Skodje and Truhlar's tunnelling factor for a parabolic barrier. A prefactor is one saddle's rate divided by exp(−barrier/kT), so it includes the zero-point energy, which the barrier leaves out. Every method's rate has r²SCAN's prefactor, in which any other mode within 15 cm⁻¹ of zero counts as 15. The modes are the whole cell's, at the lower cutoff. Structures and charges are r²SCAN's. In, Ga and Zn count as bonded to O within 2.65, 2.35 and 2.5 Å, and to H within 2.45, 2.2 and 2.25. A bond to O is broken or made if it passes that by 0.15 Å on both sides. Coordinates are in Å from the O, the vacant site, the H or the middle of two H.", "film's_making": "The film is modelled by 7 cubic, periodic and stoichiometric cells of 174 atoms, with no surface and no hydrogen of their own. A learned potential cooled each from a melt, at 10 K/ps from 1,900 to 700 K, at no pressure. 1 more of this film's cells was dropped for beginning to crystallise. r²SCAN relaxed the cells to zero pressure, though a cube keeps a shear stress of about 1 GPa, and aged them: it put a vacancy (neutral, and +2) or a proton at each O, or a hydride beside each metal atom, relaxed, undid that and relaxed again, and kept any form that was over 0.04 eV lower with no O–O or metal–metal bond. A wider search can still find lower ones. A sputtered or ALD film isn't made so, and its structure may differ.", "known_errors": "At 34 sites r²SCAN's search was repeated with twice the effort and another seed. Of their 50 lowest barriers, 37 stayed within 0.05 eV. The rest moved by a median of 24%, and three several-fold, mostly as the defect began in another form. At the full cutoff and with opposite finite differences, 12 hops' r²SCAN prefactors moved by 0.08 of a decade (root mean square; 20%), but the harmonic approximation itself wasn't tested. Converged again in cells eight times as large, in r²SCAN at the lower cutoff, 61 barriers moved by 0.10 eV (root mean square; 12% of their mean), and most where the defect rearranges the film widely. Nine more had saddles whose filled level lay over r²SCAN's conduction edge or within 0.3 eV of it, and at least four of those ionised. Even with their electrons kept at the defect, the nine fell by 25% on average (17% in HSE06 at those structures), and two by over 75%. At the same structures, 31 r²SCAN barriers differed in VASP by 0.05 eV (root mean square; 6%). Against the RPA at the same structures, 36 barriers of defects with H were on average 12% lower in r²SCAN, and 7 to 8% in HSE06 and DD-PBE0, while HISS's scattered by 12%. For 24 of bare vacancies, the root mean square difference was 5% in HSE06 and DD-PBE0, 10% in r²SCAN and 14% in HISS. ", "lab_check": "We found no measured barrier or rate that is known to be this defect's, so these values are unchecked. Models of films' anneals and transistors' drift that were built on like calculations have missed their tests against measurements.", "cell": {"atoms": "In48 Ga12 Zn12 O102", "side_Å": 13.17, "film's_density_g/cm³": 6.37}, "site": "cell 6, site 143 (In3Zn2), an O that was chosen at random, apart from its cell's others", "charges": [{"charge": "+2", "start": {"vacant_O_site_in_the_perfect_film": {"its_metals_(and_how_many_O_each_has)": "In at 2.18 Å (6 O), Zn at 2.18 Å (5 O), In at 2.23 Å (6 O), In at 2.25 Å (6 O), Zn at 2.34 Å (5 O)", "Bader_charge_e": -1.32, "electron's_potential_energy_over_the_mean_at_O_eV": 0.11}}, "search": "11 relaxations at neighbouring places, 26 NEBs and 27 saddles", "hops": [{"hop": "the vacancy moves", "saddles_on_the_way": 2, "film's_change": {"furthest_move": "O by 2.31 Å", "move_over_0.5_Å": "8 O, 1 Zn and 2 In", "bonds_broken": "7 In–O and 1 Zn–O", "bonds_made": "5 In–O, 1 Ga–O and 1 Zn–O"}, "saddle": {"its_unstable_mode_moves_most": "O", "moving_O's_metals": "Zn at 1.94 Å (4 O), In at 2.06 Å (5 O), In at 2.21 Å (6 O)", "atoms_within_3.5_Å_of_the_moving_O_xyz": "O 0.00 0.00 0.00; Zn 1.05 -1.51 -0.64; In -0.58 0.88 1.77; In -0.18 1.75 -1.33; O -1.91 1.79 0.20; In -2.55 -0.08 -0.80; O -1.06 0.09 -2.45; O 0.22 -0.68 2.90; O 2.18 -0.86 -2.09; O -0.14 -2.77 -1.65; O 1.67 -2.67 0.82; O 0.23 2.72 2.13; In 0.02 -2.67 2.23", "imaginary_wavenumber_cm⁻¹": 101}, "end": {"metals_about_the_emptied_site": "In3Zn"}, "end_over_the_start_eV": {"r²SCAN": -0.24, "HSE06": -0.17, "DD-PBE0": -0.17, "HISS": -0.13, "HSE06, relaxed": -0.19}, "barrier_eV": {"r²SCAN": 0.37, "HSE06": 0.47, "DD-PBE0": 0.47, "HISS": 0.59, "HSE06, relaxed": 0.47}, "barrier's_range_across_methods": {"eV": 0.22, "percent_of_their_mean": 47}, "zero-point_change_eV": -0.03, "rates": {"100 °C": {"prefactor_THz": 3.7, "log10_of_the_rate_per_second": {"r²SCAN": 7.6, "HSE06": 6.3, "DD-PBE0": 6.2, "HISS": 4.6, "HSE06, relaxed": 6.2}, "range_in_decades": 3.0}, "250 °C": {"prefactor_THz": 3.2, "log10_of_the_rate_per_second": {"r²SCAN": 9.0, "HSE06": 8.0, "DD-PBE0": 7.9, "HISS": 6.8, "HSE06, relaxed": 8.0}, "range_in_decades": 2.1}, "400 °C": {"prefactor_THz": 3.0, "log10_of_the_rate_per_second": {"r²SCAN": 9.7, "HSE06": 9.0, "DD-PBE0": 8.9, "HISS": 8.1, "HSE06, relaxed": 9.0}, "range_in_decades": 1.7}}}, {"hop": "the vacancy moves", "saddles_on_the_way": 3, "film's_change": {"furthest_move": "O by 2.95 Å", "move_over_0.5_Å": "14 O, 4 In, 2 Zn and 1 Ga", "bonds_broken": "12 In–O, 1 Ga–O and 1 Zn–O", "bonds_made": "9 In–O, 2 Ga–O and 2 Zn–O"}, "saddle": {"its_unstable_mode_moves_most": "In", "moving_O's_metals": "Zn at 1.86 Å (4 O), Zn at 2.01 Å (5 O), In at 2.07 Å (5 O)", "atoms_within_3.5_Å_of_the_moving_O_xyz": "O 0.00 0.00 0.00; Zn 0.43 1.49 -1.04; Zn -1.67 -0.75 -0.83; In -0.75 -0.21 1.92; O -1.86 -1.75 0.86; In 1.65 -2.27 -0.51; O -0.93 -1.13 -2.53; O 2.88 -0.68 -0.41; O -0.38 1.86 2.44; O 0.92 -0.62 3.14; O 0.49 3.33 -0.21; O 1.73 1.61 -2.46; O -1.21 2.19 -2.34", "imaginary_wavenumber_cm⁻¹": 53}, "end": {"metals_about_the_emptied_site": "In3Zn"}, "end_over_the_start_eV": {"r²SCAN": -0.99, "HSE06": -0.86, "DD-PBE0": -0.86, "HISS": -0.82, "HSE06, relaxed": -0.83}, "barrier_eV": {"r²SCAN": 0.45, "HSE06": 0.61, "DD-PBE0": 0.62, "HISS": 0.72, "HSE06, relaxed": 0.63}, "barrier's_range_across_methods": {"eV": 0.27, "percent_of_their_mean": 44}, "zero-point_change_eV": -0.03, "rates": {"100 °C": {"prefactor_THz": 11.0, "log10_of_the_rate_per_second": {"r²SCAN": 6.9, "HSE06": 4.8, "DD-PBE0": 4.7, "HISS": 3.3, "HSE06, relaxed": 4.5}, "range_in_decades": 3.6}, "250 °C": {"prefactor_THz": 9.2, "log10_of_the_rate_per_second": {"r²SCAN": 8.6, "HSE06": 7.1, "DD-PBE0": 7.0, "HISS": 6.1, "HSE06, relaxed": 6.9}, "range_in_decades": 2.6}, "400 °C": {"prefactor_THz": 8.7, "log10_of_the_rate_per_second": {"r²SCAN": 9.6, "HSE06": 8.4, "DD-PBE0": 8.3, "HISS": 7.6, "HSE06, relaxed": 8.2}, "range_in_decades": 2.0}}}, {"hop": "the vacancy moves", "saddles_on_the_way": 3, "at_the_highest": "a rearrangement on the way", "film's_change": {"furthest_move": "O by 2.05 Å", "move_over_0.5_Å": "12 O, 1 Zn and 2 In", "bonds_broken": "9 In–O and 1 Zn–O", "bonds_made": "7 In–O, 1 Ga–O and 1 Zn–O"}, "saddle": {"its_unstable_mode_moves_most": "O", "moving_O's_metals": "Ga at 1.83 Å (4 O), In at 2.01 Å (5 O)", "atoms_within_3.5_Å_of_the_moving_O_xyz": "O 0.00 0.00 0.00; Ga -0.46 1.15 1.35; In 0.61 0.28 -1.89; O 1.43 2.19 -0.95; O -1.35 0.09 2.49; O 1.22 1.48 2.21; In 2.66 1.31 0.62; O 0.32 -1.69 -2.52; O -1.19 2.73 0.68; In -0.68 2.93 -1.40; In -3.23 -0.42 -0.96; O -0.56 1.58 -3.07", "imaginary_wavenumber_cm⁻¹": 126}, "end": {"metals_about_the_emptied_site": "In3Ga"}, "end_over_the_start_eV": {"r²SCAN": 0.44, "HSE06": 0.43, "DD-PBE0": 0.43, "HISS": 0.51, "HSE06, relaxed": 0.4}, "barrier_eV": {"r²SCAN": 0.71, "HSE06": 0.79, "DD-PBE0": 0.81, "HISS": 0.95, "HSE06, relaxed": 0.79}, "barrier's_range_across_methods": {"eV": 0.25, "percent_of_their_mean": 30}, "zero-point_change_eV": -0.05, "rates": {"100 °C": {"prefactor_THz": 89.0, "log10_of_the_rate_per_second": {"r²SCAN": 4.4, "HSE06": 3.2, "DD-PBE0": 3.1, "HISS": 1.1, "HSE06, relaxed": 3.3}, "range_in_decades": 3.3}, "250 °C": {"prefactor_THz": 75.0, "log10_of_the_rate_per_second": {"r²SCAN": 7.1, "HSE06": 6.2, "DD-PBE0": 6.1, "HISS": 4.7, "HSE06, relaxed": 6.2}, "range_in_decades": 2.4}, "400 °C": {"prefactor_THz": 69.0, "log10_of_the_rate_per_second": {"r²SCAN": 8.5, "HSE06": 7.9, "DD-PBE0": 7.8, "HISS": 6.7, "HSE06, relaxed": 7.9}, "range_in_decades": 1.8}}}]}, {"charge": "0", "start": {"vacant_O_site_in_the_perfect_film": {"its_metals_(and_how_many_O_each_has)": "In at 2.18 Å (6 O), Zn at 2.18 Å (5 O), In at 2.23 Å (6 O), In at 2.25 Å (6 O), Zn at 2.34 Å (5 O)", "Bader_charge_e": -1.32, "electron's_potential_energy_over_the_mean_at_O_eV": 0.11}, "trapped_electrons": {"of_the_highest_filled_level": "In with 3 O has 28% (and gains 0.96 e), In with 5 O has 4% (and gains 0.13 e)", "closest_of_those_metals": "In–In at 2.92 Å, against 3.22 in the perfect film"}}, "search": "12 relaxations at neighbouring places, 12 NEBs and 10 saddles", "ionising": "It can give electrons to the conduction band. In r²SCAN the lowest such way found has its top 0.00 eV over the start. That is only an upper bound, and has no rate, since the band lies well over its true edge at this k-point.", "hops": "None with a converged saddle and its electrons trapped all the way was found within about 3.5 eV, which doesn't show that there is none."}], "note_on_the_runs": "A run of rough relaxations has up to four, with the time of all and the steps of the longest.", "run_times": ["rough r²SCAN relaxations of a search, in our DFT code, 3 runs (173 atoms): 252 to 543 s each on 8 vCPUs (AMD EPYC).", "rough r²SCAN bands, with their saddles and descents, in our DFT code, 26 runs (173 atoms): 148 to 1,656 s each on 8 vCPUs (AMD EPYC).", "r²SCAN saddle search and single point, in our DFT code, 3 runs (173 atoms): 312 to 406 s each on 8 vCPUs (AMD EPYC).", "single points in HSE06, DD-PBE0, HISS, with the search for lower states, in our DFT code, 6 runs (173 atoms): 40 to 59 s each on one H200.", "HSE06 saddle search and single point, in our DFT code, 3 runs (173 atoms): 30 to 38 s each on one H200.", "r²SCAN relaxation and single point, in our DFT code, 4 runs (173 atoms): 204 to 297 s each on 8 vCPUs (AMD EPYC).", "HSE06 relaxation and single point, in our DFT code, 3 runs (173 atoms): 21 to 28 s each on one H200.", "the whole cell's rough r²SCAN force constants, by finite differences, in our DFT code, 4 runs (173 atoms): 188 to 222 s each on one H200.", "rough r²SCAN relaxations of a search, in our DFT code, 3 runs (173 atoms): 410 to 641 s each on 4 vCPUs (AMD EPYC, Intel Xeon).", "rough r²SCAN bands, with their saddles and descents, in our DFT code, 12 runs (173 atoms): 387 to 2,920 s each on 4 vCPUs (AMD EPYC, Intel Xeon)."]}